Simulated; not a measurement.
{"subject": "The ideal tensile strength of the Σ5 (310)[001] symmetric tilt boundary of NiAl (CsCl type), with Zr in place of Ni", "series": ["Tensile strength of the Σ5 (310)[001] symmetric tilt boundary of NiAl (CsCl type) with guests, at 1.9 atoms per nm²", "Tensile strength of grain boundaries of NiAl (CsCl type) with Zr in place of Ni"], "method": "Plane-wave PAW DFT in VASP 6.6.1 (our patched build, which its runs name), at 0 K, without vibrations or spin–orbit coupling. A periodic bicrystal is stretched along its boundaries' normal, with its width held at the bulk's and no shear strain, and its atoms are relaxed at each step. The strength is the highest normal stress on that path. r²SCAN, PBEsol and RPBE each have a path of their own, on their own lattice and with their own random shaking. The cell is too small for a crack or a dislocation to start locally, so this is an ideal strength, far above a real one. The cell has 112 sites, is 5.7 Å across at its narrowest, and has two equivalent boundaries about 13 Å apart. Their starting form was proposed by a search on potentials, relaxed by DFT in our DFT code, and scaled to VASP's lattice. Strains count from that clean cell's height. Each boundary has one Zr atom for every 0.52 nm², started at the site that was lowest for it in a wider cell, though another may be lower at this coverage. Whether so much would gather there isn't tested. A large guest's path starts compressed, and that of a small one on a site may start stretched. The clean boundary is pulled in the same cell, which may be wider than its smallest repeat, and so weaker. The steps are of 3% strain, until the stress has fallen by a fifth, or for three steps after its highest. A bicrystal goes on past such a fall while it has slid more than it has opened, and for up to six steps after its highest while its stress is rising again. Two more, of 1.5% and 0.75%, then start from the highest point so far, and from any earlier peak that it fell a fifth from. Each step's start is shaken by 0.02 Å, and relaxed without symmetry, by an optimiser of ours, to 0.008 eV/Å, or until its stress is 30% under the highest. So a stress that is marked as not fully relaxed shows only where we stopped, and might have fallen to nothing. No test for saddles follows, and the highest point usually lies slightly past an instability. The datasets are Al, Ni and Zr_sv, the cutoff is 450 eV, and the Gaussian smearing is 0.15 eV. The bicrystal's mesh is 5×3×1. Stresses are corrected for the basis's own (Pulay) stress, which was found from the bulk's energies, and is +0.1 GPa in r²SCAN. The k-points that are listed for the lattice's runs are counted before the crystal's symmetry reduced them. The paths have no spin. r²SCAN's highest point is also solved from a start with parallel moments on its transition metals, though a rough first run in PBEsol can remove weak ones.", "known_errors": "In our tests, other shaking and a finer k-mesh changed 15 strengths of six boundaries by a median 2%, but one by over 10% (Cu with Bi), and moved Cu's stresses before the peak by up to 9% of its strength, and Al's by about 5%. Merely rerunning an Ir boundary that rearranges changed its strength by up to 12%. Doubling the cell's narrow side lowered the strength of Mo's Σ5 (310) by 11%, and made the Σ3 (111) of Mo and W give way sooner too, but didn't change that of NiAl's Σ5 (310). A second code, our DFT code, with the unstretched cell's height and shear relaxed, gave seven r²SCAN strengths from 5% lower to 0.5% higher. ", "lab_check": "Guests' effects on this strength in compounds have no lab check.", "the_clean_boundary": {"strain_percent_and_stress_GPa": {"r²SCAN": [[0.0, -0.1], [3.0, 6.7], [6.0, 11.9], [9.0, 15.9], [12.0, 19.2], [15.0, 21.1], [15.75, 21.2], [16.5, 14.8, "not fully relaxed"], [18.0, 14.4, "not fully relaxed"], [21.0, 15.9], [24.0, 13.1, "not fully relaxed"]], "PBEsol": [[0.0, 0.1], [3.0, 6.6], [6.0, 11.6], [9.0, 15.6], [12.0, 18.9], [15.0, 20.9], [15.75, 21.1], [16.5, 15.2], [18.0, 14.3, "not fully relaxed"], [21.0, 14.2, "not fully relaxed"], [24.0, 15.1], [27.0, 15.9], [30.0, 13.9, "not fully relaxed"]], "RPBE": [[0.0, -0.1], [3.0, 5.5], [6.0, 9.8], [9.0, 13.2], [12.0, 15.9], [15.0, 17.5], [15.75, 12.3], [16.5, 12.8], [18.0, 12.3, "not fully relaxed"], [21.0, 12.2, "not fully relaxed"], [24.0, 11.3, "not fully relaxed"]]}, "strength_GPa": {"r²SCAN": 21.2, "PBEsol": 21.1, "RPBE": 17.5}, "r²SCAN_at_the_highest_stress": {"mean_sideways_stress_GPa": 15.2, "shear_stress_on_the_plane_GPa": 0.0}, "r²SCAN_structures": {"most_stretched_bond": {"atoms": "Ni–Ni", "length_A": {"at_0_percent": 2.36, "at_the_highest_stress": 3.12}, "its_nearer_atom_from_a_boundary_A": 1.2}, "roomiest_hole": {"at_0_percent": {"radius_to_the_nearest_nucleus_A": 2.1, "that_atom's_first_distance_from_a_boundary_A": 1}, "at_the_highest_stress": {"radius_to_the_nearest_nucleus_A": 2.3, "that_atom's_first_distance_from_a_boundary_A": 1}, "at_24_percent_not_fully_relaxed": {"radius_to_the_nearest_nucleus_A": 3.3, "that_atom's_first_distance_from_a_boundary_A": 1}}, "largest_sideways_slip_between_neighbours_A": {"at_the_highest_stress": 0.3, "at_24_percent_not_fully_relaxed": 2.7}}}, "the_boundary_with_Zr": {"strain_percent_and_stress_GPa": {"r²SCAN": [[0.0, -5.1], [3.0, 2.2], [6.0, 7.7], [9.0, 12.2], [12.0, 15.8], [15.0, 18.2], [15.75, 18.4], [16.5, 12.3, "not fully relaxed"], [18.0, 12.1, "not fully relaxed"], [21.0, 13.3], [24.0, 14.3], [27.0, 12.6, "not fully relaxed"]], "PBEsol": [[0.0, -4.6], [3.0, 2.4], [6.0, 7.6], [9.0, 12.0], [12.0, 15.6], [15.0, 18.2], [15.75, 18.6], [16.5, 14.3], [18.0, 12.6, "not fully relaxed"], [21.0, 13.4], [24.0, 14.1], [27.0, 12.7, "not fully relaxed"]], "RPBE": [[0.0, -4.0], [3.0, 2.0], [6.0, 6.5], [9.0, 10.3], [12.0, 13.4], [15.0, 15.4], [16.5, 15.8], [17.25, 10.9, "not fully relaxed"], [18.0, 10.8, "not fully relaxed"], [21.0, 10.8, "not fully relaxed"], [24.0, 10.4, "not fully relaxed"]]}, "strength_GPa": {"r²SCAN": 18.4, "PBEsol": 18.6, "RPBE": 15.8}, "r²SCAN_at_the_highest_stress": {"mean_sideways_stress_GPa": 13.3, "shear_stress_on_the_plane_GPa": 0.0}, "r²SCAN_structures": {"most_stretched_bond": {"atoms": "Ni–Ni", "length_A": {"at_0_percent": 2.37, "at_the_highest_stress": 3.19}, "its_nearer_atom_from_a_boundary_A": 1.2}, "roomiest_hole": {"at_0_percent": {"radius_to_the_nearest_nucleus_A": 2.1, "that_atom's_first_distance_from_a_boundary_A": 2}, "at_the_highest_stress": {"radius_to_the_nearest_nucleus_A": 2.3, "that_atom's_first_distance_from_a_boundary_A": 1}, "at_27_percent_not_fully_relaxed": {"radius_to_the_nearest_nucleus_A": 3.6, "that_atom's_first_distance_from_a_boundary_A": 0}}, "largest_sideways_slip_between_neighbours_A": {"at_the_highest_stress": 0.4, "at_27_percent_not_fully_relaxed": 3.2}}}, "result": {"strength_GPa": {"r²SCAN": 18.4, "PBEsol": 18.6, "RPBE": 15.8}, "change_from_the_clean_boundary_percent": {"r²SCAN": -13.3, "PBEsol": -12.2, "RPBE": -9.6}, "agreement": "The methods span 15% of the highest strength. In r²SCAN and PBEsol it's weaker than the clean boundary. In RPBE it's within 10% of the clean boundary, which is too close to tell."}, "structure": {"about": "The bicrystal at its highest stress, relaxed in r²SCAN, in Cartesian Å. Its boundaries began near 0.5 and 0.0 of its height.", "cell": [[5.724, 0.0, 0.0], [2.862, 9.051, 0.0], [0.0, 0.0, 30.243]], "atoms": ["Al 7.13 5.45 0.00", "Ni 5.72 6.96 1.59", "Al 1.46 2.41 1.55", "Al 1.45 -0.26 2.64", "Ni 5.72 4.36 2.28", "Al 7.14 6.14 3.52", "Ni 5.72 1.61 3.48", "Ni 5.72 7.97 4.62", "Al 1.41 3.50 4.46", "Ni 5.72 5.33 5.55", "Al 1.42 0.81 5.56", "Al 7.15 7.17 6.62", "Ni 5.72 2.71 6.49", "Al 7.16 4.52 7.55", "Ni 0.00 0.00 7.56", "Ni 5.72 6.33 8.62", "Al 1.43 1.88 8.49", "Al 7.14 8.24 9.55", "Ni 5.72 3.72 9.56", "Al 7.13 5.55 10.65", "Ni 5.72 1.07 10.49", "Ni 5.72 7.44 11.63", "Al 1.42 2.91 11.59", "Ni 5.72 4.69 12.83", "Al 7.18 9.31 12.47", "Al 7.19 6.63 13.56", "Ni 5.72 2.09 13.52", "Al 1.41 3.60 15.12", "Ni 5.72 2.09 16.71", "Al 7.19 6.64 16.67", "Al 7.18 9.31 17.76", "Ni 5.72 4.69 17.40", "Al 1.42 2.91 18.64", "Ni 5.72 7.44 18.60", "Ni 5.72 1.08 19.74", "Al 7.13 5.55 19.58", "Ni 5.72 3.72 20.67", "Al 7.14 8.24 20.68", "Al 1.43 1.88 21.74", "Ni 5.72 6.33 21.61", "Al 7.16 4.52 22.68", "Ni 0.00 0.00 22.67", "Ni 5.72 2.71 23.75", "Al 7.15 7.17 23.62", "Al 1.42 0.81 24.68", "Ni 5.72 5.33 24.69", "Al 1.41 3.50 25.78", "Ni 5.72 7.97 25.61", "Ni 5.72 1.61 26.75", "Al 7.14 6.14 26.72", "Ni 5.72 4.36 27.96", "Al 1.45 -0.26 27.60", "Al 1.46 2.41 28.69", "Ni 5.72 6.96 28.65", "Al 4.31 5.45 0.00", "Ni 2.86 0.97 0.00", "Ni 2.86 6.92 1.53", "Al 4.26 2.41 1.55", "Al 4.27 -0.26 2.64", "Ni 2.86 4.30 2.46", "Al 4.30 6.14 3.52", "Ni 2.86 1.65 3.65", "Ni 2.86 7.95 4.67", "Al 4.31 3.50 4.46", "Ni 2.86 5.32 5.50", "Al 4.30 0.81 5.55", "Al 4.29 7.17 6.62", "Ni 2.86 2.70 6.45", "Al 4.28 4.52 7.55", "Ni 2.86 0.00 7.55", "Ni 2.86 6.35 8.66", "Al 4.29 1.88 8.49", "Al 4.30 8.24 9.55", "Ni 2.86 3.73 9.60", "Al 4.31 5.55 10.65", "Ni 2.86 1.09 10.44", "Ni 2.86 7.39 11.46", "Al 4.30 2.91 11.59", "Ni 2.86 4.74 12.64", "Al 4.27 9.31 12.47", "Al 4.26 6.64 13.56", "Ni 2.86 2.13 13.58", "Al 4.31 3.60 15.12", "Ni 2.86 8.08 15.11", "Ni 2.86 2.13 16.65", "Al 4.26 6.64 16.67", "Al 4.27 9.31 17.76", "Ni 2.86 4.74 17.59", "Al 4.30 2.91 18.64", "Ni 2.86 7.39 18.77", "Ni 2.86 1.09 19.80", "Al 4.31 5.55 19.58", "Ni 2.86 3.73 20.63", "Al 4.30 8.24 20.68", "Al 4.29 1.88 21.74", "Ni 2.86 6.35 21.57", "Al 4.28 4.52 22.68", "Ni 2.86 0.00 22.69", "Ni 2.86 2.70 23.79", "Al 4.29 7.17 23.62", "Al 4.30 0.81 24.68", "Ni 2.86 5.32 24.73", "Al 4.31 3.50 25.78", "Ni 2.86 7.96 25.56", "Ni 2.86 1.65 26.59", "Al 4.30 6.14 26.72", "Ni 2.86 4.30 27.77", "Al 4.27 -0.26 27.60", "Al 4.26 2.41 28.69", "Ni 2.86 6.92 28.71", "Zr 5.72 8.95 15.12", "Zr 5.72 0.10 30.24"]}, "run_times": ["r²SCAN stresses of the perfect crystal, for its lattice, in VASP (2 atoms): 147 s on 16 vCPUs (AMD EPYC).", "PBEsol stresses of the perfect crystal, for its lattice, in VASP (2 atoms): 54 s on 16 vCPUs (AMD EPYC).", "RPBE stresses of the perfect crystal, for its lattice, in VASP (2 atoms): 96 s on 16 vCPUs (AMD EPYC).", "r²SCAN relaxation in VASP, 23 runs (112 atoms): 2,198 to 17,263 s each on 32 vCPUs (AMD EPYC, Intel Xeon).", "r²SCAN single point from other starting moments in VASP, 2 runs (112 atoms): 2,065 to 3,211 s each on 32 vCPUs (AMD EPYC, Intel Xeon).", "PBEsol relaxation in VASP, 25 runs (112 atoms): 1,297 to 16,497 s each on 32 vCPUs (AMD EPYC, Intel Xeon).", "RPBE relaxation in VASP, 22 runs (112 atoms): 978 to 9,897 s each on 32 vCPUs (AMD EPYC, Intel Xeon)."]}